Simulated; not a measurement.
{"series": "Mg clusters on bare cubic TaN(100), distorted", "what_changes": "the number of atoms", "about": "These values are gathered from the members' own records, and the series may have further members that aren't given here. A pair of members is compared in the methods that have both. The methods disagree on it if two put it in opposite orders, each by more than any stated margin, and it's otherwise too close to tell if one is within that margin. Signs are counted likewise. A percentage is null where the mean size is within the margin. Agreement between methods doesn't show that they're right.", "quantities": [{"quantity": "binding of the last atom, against a lone adatom, in eV", "methods_and_checks": ["Slab DFT in our DFT code, on the lowest flat and heaped clusters that a search with learned potentials and DFT found. Each semilocal method relaxed those, and any hybrid's or VASP's values are single points. A positive binding is a gain. One that breaks or much stretches a bond of the slab counts as reacted, and is used only where no other was found, or where most clusters react. A cluster is heaped if an atom sits on top of others, or stands over 1.2 Å above one and clearly further from the slab, so an upright one counts. Any other is called flat, and can be tilted, puckered or even three-dimensional. Either may be a saddle. This method missed our own marks against measurements. In r²SCAN+rVV10, dimers' binding on metals had a median error of 47% (0.09 eV; always guessing the measured median gives 34%), too strong in 6 of 14, with the right sign in 10 of 11 changes over 0.1 eV. Lone atoms' binding, nearly all on metals, had a median error of 26% (0.53 eV; always guessing the measured median gives 15%), too strong in 21 of 26, with the right sign in 48 of 62 changes over 0.1 eV. Whether the flat cluster of six is the lower gave the observed wetting in 50 of 59 pairs, and wrongly said 'wets' in 9 and 'does not wet' in 0, while guessing that metals alone are wetted gets 50. No nitride, silica or passivated face was among these. The search can miss a form's lowest cluster, and the slab, its mesh or a sheet's cell can be too small. A search of twice the effort from another seed, on 25 random pairs whose surface mostly stays intact, ended over 0.1 eV lower for 8 of 129 structures and as much higher for 1 (by at most 1.2 eV, or 11% of that one's binding against free atoms). It found 6 forms that the first hadn't, and missed 3. With a denser mesh (and a metal one layer thicker) or a wider sheet, the binding per atom of 12 clusters of four against free atoms moved by at most 0.09 eV (2%). Heaped less flat moved by at most 0.11 eV (10% of its mean size), but for one case whose new search missed the lowest heap, by 2.0 eV."], "members": [{"member": "2 atoms", "note": "Its own record lists doubts.", "PBEsol": 0.55, "r²SCAN+rVV10": 0.57, "RPBE": 0.52}, {"member": "3 atoms", "note": "Its own record lists doubts.", "PBEsol": 0.62, "r²SCAN+rVV10": 0.65, "RPBE": 0.6}, {"member": "4 atoms", "note": "Its own record lists doubts.", "PBEsol": 0.44, "r²SCAN+rVV10": 0.36, "RPBE": 0.35}, {"member": "5 atoms", "note": "Its own record lists doubts.", "PBEsol": 0.58, "r²SCAN+rVV10": 0.58, "RPBE": 0.56}, {"member": "6 atoms", "note": "Its own record lists doubts.", "PBEsol": 0.94, "r²SCAN+rVV10": 0.97, "RPBE": 0.85}], "agreement": {"margin": 0.05, "all methods": {"on_each_member's_sign": {"agree": 5, "disagree": 0}, "on_each_pair's_order": {"agree": 8, "disagree": 0, "too_close_to_tell": 2}}, "r²SCAN+rVV10 against PBEsol": {"on_each_member's_sign": {"agree": 5, "disagree": 0}, "on_each_pair's_order": {"agree": 8, "disagree": 0, "too_close_to_tell": 2}, "mean_difference": 0.0, "mean_absolute_difference_as_percent_of_the_mean_size": 5.1, "mean_absolute_difference_in_changes_between_members_as_percent_of_their_mean_size": 23.4}, "RPBE against PBEsol": {"on_each_member's_sign": {"agree": 5, "disagree": 0}, "on_each_pair's_order": {"agree": 8, "disagree": 0, "too_close_to_tell": 2}, "mean_difference": -0.05, "mean_absolute_difference_as_percent_of_the_mean_size": 8.0, "mean_absolute_difference_in_changes_between_members_as_percent_of_their_mean_size": 19.6}}}, {"quantity": "energy per atom over the bulk metal, in eV", "methods_and_checks": ["Slab DFT in our DFT code, on the lowest flat and heaped clusters that a search with learned potentials and DFT found. Each semilocal method relaxed those, and any hybrid's or VASP's values are single points. A positive binding is a gain. One that breaks or much stretches a bond of the slab counts as reacted, and is used only where no other was found, or where most clusters react. A cluster is heaped if an atom sits on top of others, or stands over 1.2 Å above one and clearly further from the slab, so an upright one counts. Any other is called flat, and can be tilted, puckered or even three-dimensional. Either may be a saddle. This method missed our own marks against measurements. In r²SCAN+rVV10, dimers' binding on metals had a median error of 47% (0.09 eV; always guessing the measured median gives 34%), too strong in 6 of 14, with the right sign in 10 of 11 changes over 0.1 eV. Lone atoms' binding, nearly all on metals, had a median error of 26% (0.53 eV; always guessing the measured median gives 15%), too strong in 21 of 26, with the right sign in 48 of 62 changes over 0.1 eV. Whether the flat cluster of six is the lower gave the observed wetting in 50 of 59 pairs, and wrongly said 'wets' in 9 and 'does not wet' in 0, while guessing that metals alone are wetted gets 50. No nitride, silica or passivated face was among these. The search can miss a form's lowest cluster, and the slab, its mesh or a sheet's cell can be too small. A search of twice the effort from another seed, on 25 random pairs whose surface mostly stays intact, ended over 0.1 eV lower for 8 of 129 structures and as much higher for 1 (by at most 1.2 eV, or 11% of that one's binding against free atoms). It found 6 forms that the first hadn't, and missed 3. With a denser mesh (and a metal one layer thicker) or a wider sheet, the binding per atom of 12 clusters of four against free atoms moved by at most 0.09 eV (2%). Heaped less flat moved by at most 0.11 eV (10% of its mean size), but for one case whose new search missed the lowest heap, by 2.0 eV."], "members": [{"member": "2 atoms", "note": "Its own record lists doubts.", "PBEsol": 0.2, "r²SCAN+rVV10": 0.2, "RPBE": 0.39}, {"member": "3 atoms", "note": "Its own record lists doubts.", "PBEsol": 0.09, "r²SCAN+rVV10": 0.08, "RPBE": 0.28}, {"member": "4 atoms", "note": "Its own record lists doubts.", "PBEsol": 0.07, "r²SCAN+rVV10": 0.09, "RPBE": 0.29}, {"member": "5 atoms", "note": "Its own record lists doubts.", "PBEsol": 0.04, "r²SCAN+rVV10": 0.05, "RPBE": 0.25}, {"member": "6 atoms", "note": "Its own record lists doubts.", "PBEsol": -0.04, "r²SCAN+rVV10": -0.04, "RPBE": 0.17}], "agreement": {"margin": 0.04, "all methods": {"on_each_member's_sign": {"agree": 3, "disagree": 0, "too_close_to_tell": 2}, "on_each_pair's_order": {"agree": 7, "disagree": 0, "too_close_to_tell": 3}}, "r²SCAN+rVV10 against PBEsol": {"on_each_member's_sign": {"agree": 3, "disagree": 0, "too_close_to_tell": 2}, "on_each_pair's_order": {"agree": 7, "disagree": 0, "too_close_to_tell": 3}, "mean_difference": 0.004, "mean_absolute_difference_as_percent_of_the_mean_size": 9.1, "mean_absolute_difference_in_changes_between_members_as_percent_of_their_mean_size": 13.2}, "RPBE against PBEsol": {"on_each_member's_sign": {"agree": 3, "disagree": 0, "too_close_to_tell": 2}, "on_each_pair's_order": {"agree": 7, "disagree": 0, "too_close_to_tell": 3}, "mean_difference": 0.204, "mean_absolute_difference_as_percent_of_the_mean_size": 231.8, "mean_absolute_difference_in_changes_between_members_as_percent_of_their_mean_size": 15.1}}}, {"quantity": "heaped less flat, for the whole cluster (positive if flat is lower), in eV", "methods_and_checks": ["Slab DFT in our DFT code, on the lowest flat and heaped clusters that a search with learned potentials and DFT found. Each semilocal method relaxed those, and any hybrid's or VASP's values are single points. A positive binding is a gain. One that breaks or much stretches a bond of the slab counts as reacted, and is used only where no other was found, or where most clusters react. A cluster is heaped if an atom sits on top of others, or stands over 1.2 Å above one and clearly further from the slab, so an upright one counts. Any other is called flat, and can be tilted, puckered or even three-dimensional. Either may be a saddle. This method missed our own marks against measurements. In r²SCAN+rVV10, dimers' binding on metals had a median error of 47% (0.09 eV; always guessing the measured median gives 34%), too strong in 6 of 14, with the right sign in 10 of 11 changes over 0.1 eV. Lone atoms' binding, nearly all on metals, had a median error of 26% (0.53 eV; always guessing the measured median gives 15%), too strong in 21 of 26, with the right sign in 48 of 62 changes over 0.1 eV. Whether the flat cluster of six is the lower gave the observed wetting in 50 of 59 pairs, and wrongly said 'wets' in 9 and 'does not wet' in 0, while guessing that metals alone are wetted gets 50. No nitride, silica or passivated face was among these. The search can miss a form's lowest cluster, and the slab, its mesh or a sheet's cell can be too small. A search of twice the effort from another seed, on 25 random pairs whose surface mostly stays intact, ended over 0.1 eV lower for 8 of 129 structures and as much higher for 1 (by at most 1.2 eV, or 11% of that one's binding against free atoms). It found 6 forms that the first hadn't, and missed 3. With a denser mesh (and a metal one layer thicker) or a wider sheet, the binding per atom of 12 clusters of four against free atoms moved by at most 0.09 eV (2%). Heaped less flat moved by at most 0.11 eV (10% of its mean size), but for one case whose new search missed the lowest heap, by 2.0 eV."], "members": [{"member": "3 atoms", "note": "Its own record lists doubts.", "PBEsol": 1.3, "RPBE": 0.88}, {"member": "5 atoms", "note": "Its own record lists doubts.", "PBEsol": 0.64, "r²SCAN+rVV10": 0.7, "RPBE": 0.33}, {"member": "6 atoms", "note": "Its own record lists doubts.", "PBEsol": 1.03, "r²SCAN+rVV10": 1.15, "RPBE": 0.67}], "agreement": {"margin": 0.05, "all methods": {"on_each_member's_sign": {"agree": 3, "disagree": 0}, "on_each_pair's_order": {"agree": 3, "disagree": 0}}, "RPBE against PBEsol": {"on_each_member's_sign": {"agree": 3, "disagree": 0}, "on_each_pair's_order": {"agree": 3, "disagree": 0}, "mean_difference": -0.363, "mean_absolute_difference_as_percent_of_the_mean_size": 36.7, "mean_absolute_difference_in_changes_between_members_as_percent_of_their_mean_size": 16.7}, "r²SCAN+rVV10 against PBEsol": {"on_each_member's_sign": {"agree": 2, "disagree": 0}, "on_each_pair's_order": {"agree": 1, "disagree": 0}, "mean_difference": 0.09, "mean_absolute_difference_as_percent_of_the_mean_size": 10.8, "mean_absolute_difference_in_changes_between_members_as_percent_of_their_mean_size": 15.4}}}]}